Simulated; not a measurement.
{"film": "amorphous In–Zn oxide (In:Zn = 5:1)", "defect": "one H in an oxygen vacancy", "series": "Single H atoms in oxygen vacancies in amorphous In–Zn oxide (In:Zn = 5:1), from site to site", "method": "Plane-wave PAW DFT in our DFT code, at the one k-point (¼, ¼, ¼) and at the film's own fixed lattice. r²SCAN found the structures, with the middle of a smooth cutoff at 330 eV in the searches and then at 540 eV. HSE06, DD-PBE0 and HISS are single points at those structures, at 510 eV. DD-PBE0 has 1/ε∞ = 0.244 of exact exchange, by the film's calculated ε∞, and HISS is a double range-separated hybrid. An even number of electrons was relaxed without spin, and then tested for a lower magnetic state in r²SCAN, but in the hybrids only at saddles with a narrow gap. \"HSE06, relaxed\" is no single point, but has each structure converged again in HSE06. At each charge DFT relaxed starting structures about the site, and for a full shell that stayed there a learned potential proposed more. The lowest form at the site was taken, which needn't be the lowest in the cell. Where hops were searched, it then settled, step by step, into any lower minimum that it reaches with its electrons kept, either over less than 0.2 eV or, if that minimum is no hop away, by a way no higher than its lowest hop. Values are for the settled form unless they say otherwise. Only forms with the H on metal were searched, and a hydroxyl beside trapped electrons may lie lower. Further electrons count as the defect's if a metal within 4.2 Å of the H has a good share of them, so their trap may be a new bond beside it. Some starts at −1 moved metals or an O by 1 to 3 Å to make room for one, and how fast such a form arises is unknown. The learned potential followed up only the first round of those starts, and only where that gave a new or lower form. A hop moves an O or H by over 1.5 Å to another site, or changes what an H is bonded to. It keeps any trapped electrons at every minimum and saddle on its way, and in r²SCAN has a barrier back of at least 0.15 eV. Its barrier is r²SCAN's highest saddle over the start, with no zero-point energy or correction for images. Where it has several, those within 0.1 eV of that one were tested too, and some lower ones, as where its prefactor is large. Its rate adds the waiting time over any of them that lengthens the wait by a quarter or more in some method. An untested one may still be the slowest. A rate is along that one way, and counts no time in any minimum but the start. A hop's end may fall further. A single hop may be undone, so these aren't the activation energies of diffusion. Climbing-image nudged elastic bands (NEBs) ran towards the likeliest neighbouring minima. A saddle was sought at each hump, and any that converged was relaxed down both sides, until saddles, or NEBs with no hump, joined the two ends, or a few rounds had run. The lowest hops found are given, with each sort of end in turn. Rates are from harmonic transition-state theory with quantum modes and no thermal expansion, times Skodje and Truhlar's tunnelling factor for a parabolic barrier. A prefactor is one saddle's rate divided by exp(−barrier/kT), so it includes the zero-point energy, which the barrier leaves out. Every method's rate has r²SCAN's prefactor, in which any other mode within 15 cm⁻¹ of zero counts as 15. The modes are the whole cell's, at the lower cutoff. Structures and charges are r²SCAN's. In, Ga and Zn count as bonded to O within 2.65, 2.35 and 2.5 Å, and to H within 2.45, 2.2 and 2.25. A bond to O is broken or made if it passes that by 0.15 Å on both sides. Coordinates are in Å from the O, the vacant site, the H or the middle of two H.", "film's_making": "The film is modelled by 7 cubic, periodic and stoichiometric cells of 174 atoms, with no surface and no hydrogen of their own. A learned potential cooled each from a melt, at 30 K/ps from 1,900 to 700 K, at no pressure. Most compositions were cooled more slowly, but those like this one then tend to crystallise. 1 more of this film's cells was dropped for beginning to crystallise. r²SCAN relaxed the cells to zero pressure, though a cube keeps a shear stress of about 1 GPa, and aged them: it put a vacancy (neutral, and +2) or a proton at each O, or a hydride beside each metal atom, relaxed, undid that and relaxed again, and kept any form that was over 0.04 eV lower with no O–O or metal–metal bond. A wider search can still find lower ones. A sputtered or ALD film isn't made so, and its structure may differ.", "known_errors": "At 34 sites r²SCAN's search was repeated with twice the effort and another seed. Of their 50 lowest barriers, 37 stayed within 0.05 eV. The rest moved by a median of 24%, and three several-fold, mostly as the defect began in another form. At the full cutoff and with opposite finite differences, 12 hops' r²SCAN prefactors moved by 0.08 of a decade (root mean square; 20%), but the harmonic approximation itself wasn't tested. Converged again in cells eight times as large, in r²SCAN at the lower cutoff, 61 barriers moved by 0.10 eV (root mean square; 12% of their mean), and most where the defect rearranges the film widely. Nine more had saddles whose filled level lay over r²SCAN's conduction edge or within 0.3 eV of it, and at least four of those ionised. Even with their electrons kept at the defect, the nine fell by 25% on average (17% in HSE06 at those structures), and two by over 75%. At the same structures, 31 r²SCAN barriers differed in VASP by 0.05 eV (root mean square; 6%). Against the RPA at the same structures, 36 barriers of defects with H were on average 12% lower in r²SCAN, and 7 to 8% in HSE06 and DD-PBE0, while HISS's scattered by 12%. For 24 of bare vacancies, the root mean square difference was 5% in HSE06 and DD-PBE0, 10% in r²SCAN and 14% in HISS.", "lab_check": "We found no measured barrier or rate that is known to be this defect's, so these values are unchecked. Models of films' anneals and transistors' drift that were built on like calculations have missed their tests against measurements.", "cell": {"atoms": "In60 Zn12 O102", "side_Å": 13.24, "film's_density_g/cm³": 6.63}, "site": "cell 5, site 156 (In3), an O that was chosen at random, apart from its cell's others", "charges": [{"charge": "+1", "start": {"vacant_O_site_in_the_perfect_film": {"its_metals_(and_how_many_O_each_has)": "In at 2.03 Å (5 O), In at 2.11 Å (5 O), In at 2.17 Å (6 O)", "Bader_charge_e": -1.26, "electron's_potential_energy_over_the_mean_at_O_eV": 0.19}, "hydrogen_is": "H on metal", "hydrogen": [{"nearest_O_Å": 2.591, "its_metals": "In at 1.78 Å (4 O), In at 2.20 Å (4 O)", "Bader_charge_e": -0.42}]}, "search": "36 relaxations at neighbouring places, 20 NEBs and 24 saddles", "ionising": "It can give electrons to the conduction band, as it becomes a hydroxyl. In r²SCAN the lowest such way found has its top 0.78 eV over the start. That is only an upper bound, and has no rate, since the band lies well over its true edge at this k-point. That way is lower than any hop that was found at this charge, so in r²SCAN it would probably ionise first.", "hops": [{"hop": "from H on metal to a hydroxyl", "saddles_on_the_way": 1, "H_moves_Å": [2.67], "film's_change": {"furthest_move": "In by 0.47 Å", "bonds_broken": "1 In–O", "bonds_made": "1 In–O"}, "saddle": {"its_unstable_mode_moves_most": "H", "hydrogen": [{"nearest_O_Å": 1.574, "its_metals": "In at 1.80 Å (3 O)", "Bader_charge_e": -0.06}], "atoms_within_3.5_Å_of_the_moving_H_xyz": "H 0.00 0.00 0.00; O -1.38 -0.14 -0.74; In 1.41 0.70 -0.88; In -0.61 -1.70 -2.17; O 0.85 -0.22 -2.79; O 0.36 -2.94 -0.64; In 0.55 -2.67 1.41; O -1.27 2.63 1.24; O 1.06 2.69 -1.32; In -2.95 -1.27 0.27; In 0.83 0.69 3.03; O -1.59 -2.67 1.21; O 1.32 -1.35 2.77; O -1.14 0.32 3.17; In -2.58 0.90 -2.15", "imaginary_wavenumber_cm⁻¹": 1068}, "end": {"hydrogen_is": "a hydroxyl", "hydrogen": [{"nearest_O_Å": 0.994, "next_O_Å": 1.82, "between_those_O_Å": 2.81, "nearest_O's_metals": "In at 2.15 Å (6 O), In at 2.31 Å (6 O)", "Bader_charge_e": 0.61}], "trapped_electrons": {"of_the_highest_filled_level": "In with 3 O has 31% (and gains 0.82 e), In with 4 O has 8% (and gains 0.23 e)", "closest_of_those_metals": "In–In at 3.28 Å, against 3.59 in the perfect film"}}, "end_over_the_start_eV": {"r²SCAN": -0.5, "HSE06": -0.54, "DD-PBE0": -0.54, "HISS": -0.36, "HSE06, relaxed": -0.53}, "barrier_eV": {"r²SCAN": 0.97, "HSE06": 0.95, "DD-PBE0": 0.96, "HISS": 1.06, "HSE06, relaxed": 0.95}, "barrier's_range_across_methods": {"eV": 0.11, "percent_of_their_mean": 11}, "zero-point_change_eV": -0.02, "rates": {"100 °C": {"prefactor_THz": 57.0, "log10_of_the_rate_per_second": {"r²SCAN": 0.6, "HSE06": 0.9, "DD-PBE0": 0.8, "HISS": -0.5, "HSE06, relaxed": 0.9}, "range_in_decades": 1.4, "H's_rate_over_D's": 2.5}, "250 °C": {"prefactor_THz": 34.0, "log10_of_the_rate_per_second": {"r²SCAN": 4.1, "HSE06": 4.3, "DD-PBE0": 4.3, "HISS": 3.3, "HSE06, relaxed": 4.3}, "range_in_decades": 1.0, "H's_rate_over_D's": 1.8}, "400 °C": {"prefactor_THz": 28.0, "log10_of_the_rate_per_second": {"r²SCAN": 6.1, "HSE06": 6.3, "DD-PBE0": 6.2, "HISS": 5.5, "HSE06, relaxed": 6.3}, "range_in_decades": 0.8, "H's_rate_over_D's": 1.6}}}, {"hop": "from H on metal to a hydroxyl", "saddles_on_the_way": 1, "H_moves_Å": [2.34], "film's_change": {"furthest_move": "In by 1.16 Å", "move_over_0.5_Å": "1 In", "bonds_broken": "2 In–O", "bonds_made": "1 In–O"}, "saddle": {"its_unstable_mode_moves_most": "H", "hydrogen": [{"nearest_O_Å": 1.556, "its_metals": "In at 1.83 Å (3 O)", "Bader_charge_e": 0.03}], "atoms_within_3.5_Å_of_the_moving_H_xyz": "H 0.00 0.00 0.00; O 1.25 0.81 -0.46; In -1.81 0.26 -0.13; O -1.24 1.98 -1.23; O 2.00 -0.66 1.98; In 2.29 1.29 1.32; O -0.46 1.70 2.39; In 0.72 2.78 -1.03; O -1.47 -0.91 -2.86; In 2.76 0.49 -1.91", "imaginary_wavenumber_cm⁻¹": 1036}, "end": {"hydrogen_is": "a hydroxyl", "hydrogen": [{"nearest_O_Å": 0.968, "next_O_Å": 2.47, "between_those_O_Å": 2.76, "nearest_O's_metals": "In at 2.15 Å (5 O), In at 2.19 Å (5 O), In at 2.19 Å (5 O)", "Bader_charge_e": 0.58}], "trapped_electrons": {"of_the_highest_filled_level": "In with 3 O has 26% (and gains 0.83 e), In with 4 O has 9% (and gains 0.26 e)", "closest_of_those_metals": "In–In at 2.89 Å, against 3.59 in the perfect film"}}, "end_over_the_start_eV": {"r²SCAN": -0.22, "HSE06": -0.34, "DD-PBE0": -0.33, "HISS": -0.32, "HSE06, relaxed": -0.35}, "barrier_eV": {"r²SCAN": 1.0, "HSE06": 1.0, "DD-PBE0": 1.0, "HISS": 1.14, "HSE06, relaxed": 0.99}, "barrier's_range_across_methods": {"eV": 0.15, "percent_of_their_mean": 15}, "zero-point_change_eV": -0.02, "rates": {"100 °C": {"prefactor_THz": 12.0, "log10_of_the_rate_per_second": {"r²SCAN": -0.4, "HSE06": -0.4, "DD-PBE0": -0.5, "HISS": -2.4, "HSE06, relaxed": -0.4}, "range_in_decades": 2.0, "H's_rate_over_D's": 2.5}, "250 °C": {"prefactor_THz": 6.7, "log10_of_the_rate_per_second": {"r²SCAN": 3.2, "HSE06": 3.2, "DD-PBE0": 3.2, "HISS": 1.8, "HSE06, relaxed": 3.2}, "range_in_decades": 1.4, "H's_rate_over_D's": 1.8}, "400 °C": {"prefactor_THz": 5.3, "log10_of_the_rate_per_second": {"r²SCAN": 5.2, "HSE06": 5.3, "DD-PBE0": 5.2, "HISS": 4.2, "HSE06, relaxed": 5.3}, "range_in_decades": 1.1, "H's_rate_over_D's": 1.6}}}, {"hop": "H moves among the metals", "saddles_on_the_way": 1, "H_moves_Å": [3.9], "film's_change": {"furthest_move": "O by 0.67 Å", "move_over_0.5_Å": "2 O and 3 In", "bonds_broken": "2 In–O", "bonds_made": "4 In–O and 1 Zn–O"}, "saddle": {"its_unstable_mode_moves_most": "H", "hydrogen": [{"nearest_O_Å": 2.295, "its_metals": "In at 1.85 Å (5 O), In at 2.19 Å (5 O), In at 2.27 Å (4 O)", "Bader_charge_e": -0.43}], "atoms_within_3.5_Å_of_the_moving_H_xyz": "H 0.00 0.00 0.00; In -0.85 0.92 1.36; In 1.56 0.76 -1.33; In -0.29 -1.78 -1.38; O -0.18 0.02 -2.29; O 0.69 -0.51 2.24; O 1.83 -1.38 -0.82; O -2.54 -0.23 0.98; O -1.94 2.14 -0.02; In 2.69 -0.84 1.13; O 1.04 2.67 -1.06; O 2.95 1.12 0.45; O 0.32 2.83 1.91", "imaginary_wavenumber_cm⁻¹": 293}, "end": {"hydrogen_is": "H on metal", "hydrogen": [{"nearest_O_Å": 2.484, "its_metals": "In at 1.79 Å (5 O), In at 1.92 Å (5 O)", "Bader_charge_e": -0.44}]}, "end_over_the_start_eV": {"r²SCAN": 1.62, "HSE06": 1.63, "DD-PBE0": 1.63, "HISS": 1.68, "HSE06, relaxed": 1.63}, "barrier_eV": {"r²SCAN": 1.91, "HSE06": 1.9, "DD-PBE0": 1.91, "HISS": 1.94, "HSE06, relaxed": 1.92}, "barrier's_range_across_methods": {"eV": 0.05, "percent_of_their_mean": 2}, "zero-point_change_eV": 0.01, "rates": {"100 °C": {"prefactor_THz": 1.0, "log10_of_the_rate_per_second": {"r²SCAN": -13.7, "HSE06": -13.6, "DD-PBE0": -13.7, "HISS": -14.2, "HSE06, relaxed": -13.9}, "range_in_decades": 0.6, "H's_rate_over_D's": 1.3}, "250 °C": {"prefactor_THz": 1.1, "log10_of_the_rate_per_second": {"r²SCAN": -6.3, "HSE06": -6.3, "DD-PBE0": -6.3, "HISS": -6.7, "HSE06, relaxed": -6.4}, "range_in_decades": 0.4, "H's_rate_over_D's": 1.3}, "400 °C": {"prefactor_THz": 1.1, "log10_of_the_rate_per_second": {"r²SCAN": -2.2, "HSE06": -2.2, "DD-PBE0": -2.2, "HISS": -2.5, "HSE06, relaxed": -2.3}, "range_in_decades": 0.3, "H's_rate_over_D's": 1.3}}}]}], "note_on_the_runs": "A run of rough relaxations has up to four, with the time of all and the steps of the longest.", "run_times": ["rough r²SCAN relaxations of a search, in our DFT code, 9 runs (174 atoms): 312 to 889 s each on 8 vCPUs (AMD EPYC).", "rough r²SCAN bands, with their saddles and descents, in our DFT code, 20 runs (174 atoms): 149 to 1,930 s each on 8 vCPUs (AMD EPYC).", "r²SCAN saddle search and single point, in our DFT code, 4 runs (174 atoms): 333 to 475 s each on 8 vCPUs (AMD EPYC).", "single points in HSE06, DD-PBE0, HISS, with the search for lower states, in our DFT code, 6 runs (174 atoms): 38 to 46 s each on one H200.", "HSE06 saddle search and single point, in our DFT code, 3 runs (174 atoms): 29 to 34 s each on one H200.", "r²SCAN relaxation and single point, in our DFT code, 3 runs (174 atoms): 194 to 357 s each on 8 vCPUs (AMD EPYC).", "HSE06 relaxation and single point, in our DFT code, 3 runs (174 atoms): 22 to 24 s each on one H200.", "the whole cell's rough r²SCAN force constants, by finite differences, in our DFT code, 4 runs (174 atoms): 186 to 234 s each on one H200."]}